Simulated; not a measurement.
{"series": "The ideal strength of wurtzite AlN in tension along [0 0 0 1], by its share of Sc on Al sites", "what_changes": "the guest's share, in an ordered cell", "about": "These values are gathered from the members' own records, and the series may have further members that aren't given here. A pair of members is compared in the methods that have both. The methods disagree on it if two put it in opposite orders, each by more than any stated margin, and it's otherwise too close to tell if one is within that margin. Signs are counted likewise. A percentage is null where the mean size is within the margin. Agreement between methods doesn't show that they're right.", "quantities": [{"quantity": "the peak stress, in GPa", "methods_and_checks": ["The ideal strength is the first peak of the true stress against the engineering strain, along a path that keeps the cell's periodicity and the symmetry that the load leaves. It is an upper bound for a crystal with no defects, and real ones usually fail far below it. But where a guest's first peak comes at under 65% of the strain of the pure host's, its path is followed on, and a clearly higher peak is given in its place, unless the cell keeps a strain of over 5% along the load, or a change in energy of over 0.2 eV, once it's unloaded from there. Each functional followed its own path in VASP 6.6.1 (a patched build), but any value of HSE06's is an estimate from a single point. Earlier instabilities were tested only in the pure host. Values of this sort haven't been checked against measurements."], "members": [{"member": "1 of 8 Al sites", "r2SCAN": 36.4, "PBEsol": 35.5, "RPBE": 30.2, "HSE06": 36.2}, {"member": "1 of 6 Al sites", "r2SCAN": 36.7, "PBEsol": 35.6, "RPBE": 30.5, "HSE06": 36.5}, {"member": "1 of 4 Al sites", "note": "With no load, the cell is 0.21 eV lower if the guests' whole plane slides onto other sites, past a barrier. That is no longer wurtzite, and wasn't followed.", "r2SCAN": 35.5, "PBEsol": 34.3, "RPBE": 29.3, "HSE06": 35.6}, {"member": "1 of 2 Al sites", "r2SCAN": 30.7, "PBEsol": 29.9, "RPBE": 25.1, "HSE06": 30.8}], "agreement": {"margin": 0.2, "all methods": {"on_each_member's_sign": {"agree": 4, "disagree": 0}, "on_each_pair's_order": {"agree": 5, "disagree": 0, "too_close_to_tell": 1}}, "PBEsol against r2SCAN": {"on_each_member's_sign": {"agree": 4, "disagree": 0}, "on_each_pair's_order": {"agree": 5, "disagree": 0, "too_close_to_tell": 1}, "mean_difference": -1.0, "mean_absolute_difference_as_percent_of_the_mean_size": 2.9, "mean_absolute_difference_in_changes_between_members_as_percent_of_their_mean_size": 7.4}, "RPBE against r2SCAN": {"on_each_member's_sign": {"agree": 4, "disagree": 0}, "on_each_pair's_order": {"agree": 6, "disagree": 0}, "mean_difference": -6.05, "mean_absolute_difference_as_percent_of_the_mean_size": 17.4, "mean_absolute_difference_in_changes_between_members_as_percent_of_their_mean_size": 9.5}, "HSE06 against r2SCAN": {"on_each_member's_sign": {"agree": 4, "disagree": 0}, "on_each_pair's_order": {"agree": 6, "disagree": 0}, "mean_difference": -0.05, "mean_absolute_difference_as_percent_of_the_mean_size": 0.4, "mean_absolute_difference_in_changes_between_members_as_percent_of_their_mean_size": 6.3}}}, {"quantity": "the peak stress's change from the pure host's, in per cent", "methods_and_checks": ["The ideal strength is the first peak of the true stress against the engineering strain, along a path that keeps the cell's periodicity and the symmetry that the load leaves. It is an upper bound for a crystal with no defects, and real ones usually fail far below it. But where a guest's first peak comes at under 65% of the strain of the pure host's, its path is followed on, and a clearly higher peak is given in its place, unless the cell keeps a strain of over 5% along the load, or a change in energy of over 0.2 eV, once it's unloaded from there. Each functional followed its own path in VASP 6.6.1 (a patched build), but any value of HSE06's is an estimate from a single point. Earlier instabilities were tested only in the pure host. Values of this sort haven't been checked against measurements."], "members": [{"member": "1 of 8 Al sites", "r2SCAN": -14.7, "PBEsol": -13.6, "RPBE": -15.1}, {"member": "1 of 6 Al sites", "r2SCAN": -14.0, "PBEsol": -13.4, "RPBE": -14.1}, {"member": "1 of 4 Al sites", "note": "With no load, the cell is 0.21 eV lower if the guests' whole plane slides onto other sites, past a barrier. That is no longer wurtzite, and wasn't followed.", "r2SCAN": -16.8, "PBEsol": -16.6, "RPBE": -17.5}, {"member": "1 of 2 Al sites", "r2SCAN": -28.1, "PBEsol": -27.3, "RPBE": -29.3}], "agreement": {"margin": 2.0, "all methods": {"on_each_member's_sign": {"agree": 4, "disagree": 0}, "on_each_pair's_order": {"agree": 5, "disagree": 0, "too_close_to_tell": 1}}, "PBEsol against r2SCAN": {"on_each_member's_sign": {"agree": 4, "disagree": 0}, "on_each_pair's_order": {"agree": 5, "disagree": 0, "too_close_to_tell": 1}, "mean_difference": 0.675, "mean_absolute_difference_as_percent_of_the_mean_size": 3.7, "mean_absolute_difference_in_changes_between_members_as_percent_of_their_mean_size": 6.5}, "RPBE against r2SCAN": {"on_each_member's_sign": {"agree": 4, "disagree": 0}, "on_each_pair's_order": {"agree": 5, "disagree": 0, "too_close_to_tell": 1}, "mean_difference": -0.6, "mean_absolute_difference_as_percent_of_the_mean_size": 3.3, "mean_absolute_difference_in_changes_between_members_as_percent_of_their_mean_size": 8.1}}}]}